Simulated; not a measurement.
{"series": "Ideal strengths of C16 CuAl2", "what_changes": "the load", "about": "These values are gathered from the members' own records, and the series may have further members that aren't given here. A pair of members is compared in the methods that have both. The methods disagree on it if two put it in opposite orders, each by more than any stated margin, and it's otherwise too close to tell if one is within that margin. Signs are counted likewise. A percentage is null where the mean size is within the margin. Agreement between methods doesn't show that they're right.", "quantities": [{"quantity": "the peak stress, in GPa", "methods_and_checks": [{"for": ["tension along [0 0 1]", "tension along [1 0 0]", "tension along [1 1 0]"], "about": "The ideal strength is the first peak of the true stress against the engineering strain, along a path that keeps the cell's periodicity and the symmetry that the load leaves. It is an upper bound for a crystal with no defects, and real ones usually fail far below it. Each functional followed its own path in VASP 6.6.1 (a patched build). On the cases calculated so far, the main method missed its check against published measurements, most of them taken from abstracts or at second hand: the limit in tension should be at least the strength of the best whiskers, nanowires and sheets, and was 2.4 times that at the median of 31 axes. But it was over 10% below in 5, mostly fcc metals along [1 1 0], whose measurements are themselves doubtful. Over all, the order was right in 84% of the pairs whose measurements differ by over 30%."}, {"for": ["shear on (0 1 1) along [1 1 -1]", "shear on (1 1 0) along [0 0 1]", "shear on (1 1 0) along [1 -1 1]"], "about": "The ideal strength is the first peak of the true stress against the engineering strain, along a path that keeps the cell's periodicity and the symmetry that the load leaves. It is an upper bound for a crystal with no defects, and real ones usually fail far below it. Each functional followed its own path in VASP 6.6.1 (a patched build). On the cases calculated so far, the main method missed its check against published measurements, most of them taken from abstracts or at second hand: a crystal's lowest limit in shear differed from the stress at an indenter's first pop-in by 38% (1.9 GPa) at the median of 22 crystals, and was the higher in 12, and the order was right in 83% of the pairs whose measurements differ by over 30%."}], "members": [{"member": "tension along [0 0 1]", "note": "In PBEsol the structure changes abruptly, or the stress dips, just past 6.2% strain and 6.52 GPa, so its highest stress may be another form's. The functionals peak at very different strains, so they may not fail in the same way.", "r2SCAN": 7.18, "RPBE": 7.42}, {"member": "tension along [1 0 0]", "r2SCAN": 11.9, "PBEsol": 11.9, "RPBE": 10.2}, {"member": "tension along [1 1 0]", "note": "In r²SCAN the path becomes unstable at about 4.7% strain and 6.22 GPa, which is 42% of its highest stress, by a long elastic wave that runs along about (1, 0, 0) in x, y and z and moves the atoms along (0, 0, 1). Beyond that the crystal would leave this path. It may fail there, or turn into a less symmetric form that carries more, which wasn't followed. In r²SCAN the structure changes abruptly, or the stress dips, just past 12.5% strain and 13.7 GPa, so its highest stress may be another form's. The functionals peak at very different strains, so they may not fail in the same way.", "r2SCAN": 14.8, "PBEsol": 13.5}, {"member": "shear on (0 1 1) along [1 1 -1]", "r2SCAN": 8.81, "PBEsol": 8.47, "RPBE": 7.09}, {"member": "shear on (1 1 0) along [0 0 1]", "note": "In r²SCAN the path becomes unstable at about 23.2% strain and 7.74 GPa, which is 86% of its highest stress, by a soft phonon at Γ. Beyond that the crystal would leave this path. It may fail there, or turn into a less symmetric form that carries more, which wasn't followed. In r²SCAN the structure changes abruptly, or the stress dips, just past 24.5% strain and 7.83 GPa, so its highest stress may be another form's.", "r2SCAN": 9.05, "PBEsol": 9.43, "RPBE": 7.29}, {"member": "shear on (1 1 0) along [1 -1 1]", "r2SCAN": 6.8, "PBEsol": 6.85, "RPBE": 5.64}]}, {"quantity": "the strain at the peak, in per cent", "methods_and_checks": [{"for": ["tension along [0 0 1]", "tension along [1 0 0]", "tension along [1 1 0]"], "about": "The ideal strength is the first peak of the true stress against the engineering strain, along a path that keeps the cell's periodicity and the symmetry that the load leaves. It is an upper bound for a crystal with no defects, and real ones usually fail far below it. Each functional followed its own path in VASP 6.6.1 (a patched build). On the cases calculated so far, the main method missed its check against published measurements, most of them taken from abstracts or at second hand: the limit in tension should be at least the strength of the best whiskers, nanowires and sheets, and was 2.4 times that at the median of 31 axes. But it was over 10% below in 5, mostly fcc metals along [1 1 0], whose measurements are themselves doubtful. Over all, the order was right in 84% of the pairs whose measurements differ by over 30%."}, {"for": ["shear on (0 1 1) along [1 1 -1]", "shear on (1 1 0) along [0 0 1]", "shear on (1 1 0) along [1 -1 1]"], "about": "The ideal strength is the first peak of the true stress against the engineering strain, along a path that keeps the cell's periodicity and the symmetry that the load leaves. It is an upper bound for a crystal with no defects, and real ones usually fail far below it. Each functional followed its own path in VASP 6.6.1 (a patched build). On the cases calculated so far, the main method missed its check against published measurements, most of them taken from abstracts or at second hand: a crystal's lowest limit in shear differed from the stress at an indenter's first pop-in by 38% (1.9 GPa) at the median of 22 crystals, and was the higher in 12, and the order was right in 83% of the pairs whose measurements differ by over 30%."}], "members": [{"member": "tension along [0 0 1]", "note": "In PBEsol the structure changes abruptly, or the stress dips, just past 6.2% strain and 6.52 GPa, so its highest stress may be another form's. The functionals peak at very different strains, so they may not fail in the same way.", "r2SCAN": 6.2}, {"member": "tension along [1 0 0]"}, {"member": "tension along [1 1 0]", "note": "In r²SCAN the path becomes unstable at about 4.7% strain and 6.22 GPa, which is 42% of its highest stress, by a long elastic wave that runs along about (1, 0, 0) in x, y and z and moves the atoms along (0, 0, 1). Beyond that the crystal would leave this path. It may fail there, or turn into a less symmetric form that carries more, which wasn't followed. In r²SCAN the structure changes abruptly, or the stress dips, just past 12.5% strain and 13.7 GPa, so its highest stress may be another form's. The functionals peak at very different strains, so they may not fail in the same way.", "r2SCAN": 25.0, "PBEsol": 15.0, "RPBE": 13.7}, {"member": "shear on (0 1 1) along [1 1 -1]", "r2SCAN": 22.6, "PBEsol": 22.8, "RPBE": 22.9}, {"member": "shear on (1 1 0) along [0 0 1]", "note": "In r²SCAN the path becomes unstable at about 23.2% strain and 7.74 GPa, which is 86% of its highest stress, by a soft phonon at Γ. Beyond that the crystal would leave this path. It may fail there, or turn into a less symmetric form that carries more, which wasn't followed. In r²SCAN the structure changes abruptly, or the stress dips, just past 24.5% strain and 7.83 GPa, so its highest stress may be another form's.", "r2SCAN": 35.0, "PBEsol": 35.0, "RPBE": 33.8}, {"member": "shear on (1 1 0) along [1 -1 1]", "r2SCAN": 18.4, "PBEsol": 18.8, "RPBE": 18.6}]}]}